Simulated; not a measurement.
{"material": "Pm-3m TmTl(100) on Pnnm In₄Se₃(100)", "family": "metals on semiconductors and insulators", "design": {"substrate": "In4Se3", "film": "TmTl", "fit": 1}, "method": "One abrupt interface between two stoichiometric slabs in vacuum, at 0 K, with the film strained to the substrate. Indices are on the axes of each space group's standard setting. Each crystal was relaxed beforehand in r²SCAN+rVV10 in VASP. The learned potential PET-MAD ranked its faces and endings, and with D3 chose the arrangement, and but for magnetic metals and some other magnets set the film's thinning and inner displacements and each slab's far face, which DFT holds as they are. r²SCAN+rVV10 in our DFT code (PAW, 480 eV, dipole correction) relaxed up to 6 Å on each side of the interface, and the same atoms of each slab alone, for up to three pairs of endings. The values are those of the pair with the highest work of separation less the cost of its two cuts, which is the potential's less what the bare slabs gain in DFT. Band edges are those of the unstrained bulk crystals in HSE06, plus any spin–orbit shift from r²SCAN in VASP, lined up by the atoms' potentials in each slab's middle, and followed to the interface along any field there.", "check_against_measurements": {"summary": "The barriers were compared with published measurements on 249 pairs, whatever face was measured and with a pair's two barriers related by its measured gap, and were 0.45 eV off for electrons and 0.53 for holes (root mean square), with the largest misses on wide gaps. Their differences between two substrates under one metal beat predicting none, though for electrons only narrowly without the gaps of over 5 eV, but those between two metals on one substrate didn't: they were 0.44 eV off against 0.38, though 70% of those measured at 0.2 eV or more had the right sign. The works were compared with those of 62 pairs, mostly from liquid drops on ceramics or glass and then raised by 28% (the median by which the solid metals' calculated surface energies exceed their liquids' measured surface tensions), and were 0.76 J/m² too high on average, most of all on nitrides, SiC and diamond, and their differences were worse than predicting none (1.04 against 0.54 J/m²). The dipole is unchecked. Where two metals' barriers were calculated to differ by 0.65 eV or more, the measured difference was typically a third of that, so a ranking of metals is the calculation's, and may not hold in real contacts. The 25 electron barriers that were calculated at 0.6 eV or less, with 1.5 eV or more for holes, were 0.5 eV too low on average. About a fifth of the library was added after this comparison: most of its magnets, ordered alloys and semimetals, every crystal of over 24 atoms, and those with Pr, Nd or a noble gas. Eleven electron barriers with those metals, seven of them Cr's, were then 0.77 eV off, or 0.43 without Cr on BN, which was 2.2 eV too low. Three more were stopped unfinished.", "properties": {"electron barrier": {"bar": "missed, with an error in a change of substrate of 0.63 eV, against a bar of 0.40 and 1.31 for predicting no change", "least_change_taken_as_resolved": "0.65 eV"}, "hole barrier": {"bar": "missed, with an error in a change of substrate of 0.80 eV, against a bar of 0.40 and 1.71 for predicting no change", "least_change_taken_as_resolved": "0.8 eV"}}, "failed": {"a barrier's change between two metals on one substrate": "an error of 0.44 eV, against a bar of 0.40 and 0.38 for predicting no change", "work of separation": "an error in a change of 1.04 J/m², against a bar of 0.45 and 0.54 for predicting no change"}}, "known_limit": "Against measurements of liquid metals on crystals with a gap, this method's works of separation did worse than predicting no change. They are those of ideal, clean faces, and can be many times the measured ones, above all on diamond, SiC and nitrides. Where our DFT code holds a lanthanide's 4f shell in the core, it uses pslibrary's PAW files with an added f projector. That projector was set by agreement with VASP, so a repeat in VASP isn't wholly independent.", "warnings": ["The 4f electrons of Tm are held in the core, as for a trivalent atom, by pslibrary's PAW files with an added f projector that was set by agreement with VASP.", "Only those faces of In₄Se₃ that have small cells were tried, so it may have one of lower energy.", "Nothing tests how far the two crystals would react in time, or whether this interface could be grown. Other faces, endings or oxygen contents can give very different values."], "caution": "Some of these results are doubtful; see the notes after them.", "substrate": {"formula": "In4Se3", "space_group": "Pnnm", "lattice_lengths_A": [12.372, 15.444, 4.085], "face": "(100)", "cells_in_the_ending": 1, "outer_planes_before_relaxing": "In₂Se₃, In at 0.7 Å, In at 1.7 Å, In at 2.3 Å", "on_the_relaxed_bare_face": "each element's outermost atom lies at a depth of 0.0 Å for Se and 1.1 Å for In", "hse06_gap_eV": 0.62, "r2scan_rvv10_gap_without_spin_orbit_coupling_eV": 0.45, "spin_orbit_coupling_included": true, "bare_ionisation_energy_eV": 5.56, "bare_electron_affinity_eV": 4.93}, "film": {"formula": "TmTl", "space_group": "Pm-3m", "lattice_lengths_A": [3.707, 3.707, 3.707], "face": "(100)", "cells_in_the_ending": 1, "outer_planes_before_relaxing": "Tm, Tl at 1.9 Å", "on_the_relaxed_bare_face": "each element's outermost atom lies at a depth of 0.0 Å for Tm and 1.7 Å for Tl", "note": "The lattice lengths are the unstrained crystal's, and the bare levels the strained film's.", "bare_work_function_eV": 3.46}, "fit": "9 cells of TmTl(100) on 2 of In₄Se₃(100), with [012] along [001], in 126.2 Å² and 184 atoms; the film is strained by +4.8% and −2.6% in the plane and −2.2% along its normal", "values": {"electron_barrier_eV": 0.03, "hole_barrier_eV": 0.6, "work_of_separation_J_per_m2": 2.83, "shortest_distance_across_A": 2.73, "interface_dipole_eV": -1.5}, "standard_errors": {"electron_barrier_eV": 0.2, "hole_barrier_eV": 0.2, "interface_dipole_eV": 0.2}, "definitions": {"electron_barrier_eV": "The substrate's conduction edge less the Fermi level.", "hole_barrier_eV": "The Fermi level less the substrate's valence edge.", "work_of_separation_J_per_m2": "The energy to part the interface into two relaxed slabs, with the film still strained.", "shortest_distance_across_A": "The shortest distance between an atom of the substrate and one of the film.", "interface_dipole_eV": "How far joining raises the film's levels against the substrate's, from where a common vacuum level puts them.", "standard_errors": "Rough allowances for tied endings, a field in a slab, charge in r²SCAN's bands or a semimetal's gap on the k-mesh. They aren't statistical, and leave out the method's own error."}, "search": ["the learned potential PET-MAD, with D3's dispersion, relaxed 48 placings of 6 pairs of endings, and has a work of separation of 2.80 J/m² for this one", "In₄Se₃ ends, before relaxing and in one cell of its face, in In₂Se₃, In at 0.7 Å, In at 1.7 Å, In at 2.3 Å", "TmTl ends, before relaxing and in one cell of its face, in Tm, Tl at 1.9 Å", "the potential has no spin, and was given Y in place of Tm"], "other_endings": ["in the same DFT with In₄Se₃ ending in In, In at 1.6 Å, In₂Se₃ at 2.2 Å, which ranks 0.34 J/m² behind: electron barrier 0.10 eV, hole barrier 0.53 eV, dipole −0.53 eV and work of separation 2.49 J/m², with a bare ionisation energy of 4.52 eV for In₄Se₃ and Tm–Se nearest across (its joined cell's furthest atom, of Se, moved 2.15 Å; less sure, for charge in r²SCAN's own bands, a rearranged joined cell and a rearranged bare slab)", "in the same DFT with In₄Se₃ ending in In, In at 1.0 Å, In₂Se₃ at 1.5 Å, which ranks 0.39 J/m² behind: electron barrier 0.02 eV, hole barrier 0.60 eV, dipole −0.54 eV and work of separation 2.40 J/m², with a bare ionisation energy of 4.60 eV for In₄Se₃ and Tm–Se nearest across (its joined cell's furthest atom, of Se, moved 2.26 Å; less sure, for charge in r²SCAN's own bands and a rearranged joined cell)"], "bonding": "shortest distance across 2.73 Å (Tm–Se, the film's atom first); contacts within 1.17 times their covalent radii and 0.7 Å of both atoms' shortest: Tm–Se 16.6 per nm² at 2.73–3.13 Å, Tm–In 11.9 per nm² at 3.04–3.48 Å, Tl–Se 0.8 per nm² at 3.09 Å", "structure": {"cell_A": [[-8.17, 0.0, 0.0], [-4.085, -15.444, 0.0], [0.0, 0.0, 51.2]], "symbols": "In Se Se In Se In In In In Se In Se Se In In Se Se In Se In In In In Se In Se Se In In Se Se In Se In In In In Se In Se Se In In Se Se In Se In In In In Se In Se Se In In Se Se In Se In In In In Se In Se Se In In Se Se In Se In In In In Se In Se Se In In Se Se In Se In In In In Se In Se Se In In Se Se In Se In In In In Se In Se Se In Tl Tm Tl Tm Tl Tm Tl Tm Tl Tm Tl Tm Tl Tm Tl Tm Tl Tm Tl Tm Tl Tm Tl Tm Tl Tm Tl Tm Tl Tm Tl Tm Tl Tm Tl Tm Tl Tm Tl Tm Tl Tm Tl Tm Tl Tm Tl Tm Tl Tm Tl Tm Tl Tm Tl Tm Tl Tm Tl Tm Tl Tm Tl Tm Tl Tm Tl Tm Tl Tm Tl Tm", "substrate_atoms": 112, "positions_from_the_learned_potential_A": [[-6.14, -12.87, 7.66], [-8.26, -8.92, 7.02], [-8.15, -14.05, 6.58], [-6.22, -7.32, 7.66], [-8.19, -3.59, 7.07], [-5.36, -1.04, 7.86], [-6.15, -4.58, 8.41], [-5.64, -10.39, 8.91], [-6.01, -13.92, 10.47], [-8.07, -11.83, 10.72], [-6.16, -8.31, 10.77], [-8.16, -1.47, 10.83], [-8.18, -6.63, 10.94], [-6.13, -3.28, 10.91], [-8.17, -10.98, 13.16], [-6.13, -14.31, 13.22], [-6.13, -9.22, 13.28], [-8.17, -0.54, 13.37], [-6.13, -4.19, 13.43], [-8.17, -6.58, 13.84], [-8.17, -2.89, 14.83], [-8.17, -12.55, 15.46], [-8.17, -8.86, 16.45], [-6.13, -11.25, 16.87], [-8.17, -14.91, 16.93], [-6.13, -6.22, 17.01], [-6.13, -1.13, 17.08], [-8.17, -4.47, 17.14], [-6.13, -12.19, 19.34], [-8.17, -8.86, 19.41], [-8.17, -13.95, 19.47], [-6.13, -7.19, 19.56], [-8.17, -3.53, 19.61], [-6.13, -1.14, 20.03], [-6.13, -4.83, 21.02], [-6.13, -10.61, 21.65], [-6.13, -14.3, 22.64], [-8.17, -11.92, 23.06], [-6.13, -8.26, 23.11], [-8.17, -1.5, 23.2], [-8.17, -6.59, 23.26], [-6.13, -3.26, 23.32], [-8.19, -11.17, 25.67], [-6.09, -14.62, 25.61], [-6.04, -9.12, 25.67], [-8.05, -0.77, 25.84], [-6.17, -4.3, 25.71], [-8.32, -6.1, 26.05], [-7.25, -2.66, 27.81], [-6.3, -12.49, 27.44], [-8.12, -8.49, 27.94], [-6.74, -9.69, 30.67], [-8.23, -13.12, 29.83], [-6.32, -6.38, 29.36], [-6.21, -1.19, 30.54], [-8.56, -4.65, 29.39], [-10.23, -12.87, 7.66], [-4.17, -8.92, 7.02], [-4.07, -14.05, 6.58], [-2.13, -7.32, 7.66], [-4.11, -3.59, 7.07], [-1.28, -1.04, 7.86], [-2.07, -4.58, 8.41], [-9.72, -10.39, 8.91], [-10.1, -13.92, 10.47], [-3.99, -11.83, 10.72], [-10.25, -8.31, 10.77], [-4.08, -1.47, 10.83], [-4.1, -6.63, 10.94], [-2.04, -3.28, 10.91], [-4.09, -10.98, 13.16], [-10.21, -14.31, 13.22], [-10.21, -9.22, 13.28], [-4.09, -0.54, 13.37], [-2.04, -4.19, 13.43], [-4.09, -6.58, 13.84], [-4.09, -2.89, 14.83], [-4.09, -12.55, 15.46], [-4.09, -8.86, 16.45], [-10.21, -11.25, 16.87], [-4.09, -14.91, 16.93], [-2.04, -6.22, 17.01], [-2.04, -1.13, 17.08], [-4.09, -4.47, 17.14], [-10.21, -12.19, 19.34], [-4.09, -8.86, 19.41], [-4.09, -13.95, 19.47], [-2.04, -7.19, 19.56], [-4.09, -3.53, 19.61], [-2.04, -1.14, 20.03], [-2.04, -4.83, 21.02], [-10.21, -10.61, 21.65], [-10.21, -14.3, 22.64], [-4.09, -11.92, 23.06], [-10.21, -8.26, 23.11], [-4.09, -1.5, 23.2], [-4.09, -6.59, 23.26], [-2.04, -3.26, 23.32], [-4.11, -11.26, 25.7], [-10.15, -14.4, 25.59], [-10.28, -9.31, 25.66], [-4.12, -0.78, 25.82], [-2.04, -3.97, 25.83], [-3.98, -5.88, 25.87], [-4.22, -2.69, 27.88], [-10.91, -13.1, 28.02], [-4.0, -8.33, 27.56], [-3.5, -11.19, 30.61], [-5.31, -14.33, 29.59], [-9.78, -7.94, 30.64], [-2.12, -1.4, 29.36], [-3.26, -5.43, 28.83], [-7.97, -4.58, 44.62], [-5.47, -3.72, 42.9], [-7.97, -4.58, 41.06], [-5.47, -3.72, 39.15], [-7.97, -4.58, 37.34], [-5.41, -3.78, 35.41], [-7.77, -4.47, 33.39], [-5.53, -4.0, 30.7], [-9.78, -8.01, 44.62], [-7.29, -7.15, 42.9], [-9.78, -8.01, 41.06], [-7.29, -7.15, 39.15], [-9.79, -8.01, 37.34], [-7.27, -7.0, 35.46], [-9.81, -8.04, 33.87], [-7.39, -7.16, 31.8], [-4.79, -6.3, 44.62], [-2.3, -5.44, 42.9], [-4.79, -6.29, 41.06], [-2.3, -5.44, 39.15], [-4.79, -6.29, 37.34], [-2.31, -5.35, 35.39], [-4.81, -6.28, 33.29], [-2.27, -5.44, 31.81], [-3.43, -11.45, 44.62], [-9.11, -10.58, 42.9], [-3.43, -11.44, 41.06], [-9.11, -10.58, 39.15], [-3.43, -11.44, 37.34], [-9.1, -10.67, 35.46], [-3.48, -11.38, 33.83], [-9.2, -10.5, 31.69], [-6.61, -9.73, 44.62], [-4.11, -8.87, 42.9], [-6.61, -9.72, 41.06], [-4.11, -8.87, 39.15], [-6.61, -9.73, 37.34], [-4.15, -8.74, 35.45], [-6.59, -9.66, 33.88], [-4.31, -8.38, 30.63], [-5.25, -14.88, 44.62], [-10.92, -14.02, 42.9], [-5.25, -14.87, 41.06], [-10.92, -14.02, 39.15], [-5.25, -14.87, 37.34], [-10.94, -14.09, 35.34], [-5.19, -14.95, 33.33], [-10.87, -13.93, 31.3], [-8.42, -13.16, 44.62], [-5.93, -12.3, 42.9], [-8.42, -13.16, 41.06], [-5.93, -12.3, 39.15], [-8.42, -13.16, 37.34], [-5.97, -12.41, 35.41], [-8.49, -13.22, 33.39], [-5.9, -12.11, 31.75], [-2.98, -2.87, 44.62], [-8.65, -2.0, 42.9], [-2.98, -2.86, 41.06], [-8.65, -2.0, 39.15], [-2.98, -2.86, 37.34], [-0.55, -2.07, 35.35], [-3.22, -2.9, 33.26], [-8.69, -2.12, 31.52], [-6.15, -1.15, 44.62], [-3.66, -0.29, 42.9], [-6.15, -1.14, 41.06], [-3.66, -0.29, 39.15], [-6.15, -1.15, 37.34], [-3.62, -0.32, 35.34], [-6.16, -1.26, 33.69], [-3.67, -0.39, 31.47]], "relaxed_positions_A": [[-6.14, -12.87, 7.66], [-8.26, -8.92, 7.02], [-8.15, -14.05, 6.58], [-6.22, -7.32, 7.66], [-8.19, -3.59, 7.07], [-5.36, -1.04, 7.86], [-6.15, -4.58, 8.41], [-5.64, -10.39, 8.91], [-6.01, -13.92, 10.47], [-8.07, -11.83, 10.72], [-6.16, -8.31, 10.77], [-8.16, -1.47, 10.83], [-8.18, -6.63, 10.94], [-6.13, -3.28, 10.91], [-8.17, -10.98, 13.16], [-6.13, -14.31, 13.22], [-6.13, -9.22, 13.28], [-8.17, -0.54, 13.37], [-6.13, -4.19, 13.43], [-8.17, -6.58, 13.84], [-8.17, -2.89, 14.83], [-8.17, -12.55, 15.46], [-8.17, -8.86, 16.45], [-6.13, -11.25, 16.87], [-8.17, -14.91, 16.93], [-6.13, -6.22, 17.01], [-6.13, -1.13, 17.08], [-8.17, -4.47, 17.14], [-6.13, -12.19, 19.34], [-8.17, -8.86, 19.41], [-8.17, -13.95, 19.47], [-6.13, -7.19, 19.56], [-8.17, -3.53, 19.61], [-6.13, -1.14, 20.03], [-6.13, -4.83, 21.02], [-6.13, -10.61, 21.65], [-6.13, -14.3, 22.64], [-8.17, -11.92, 23.06], [-6.13, -8.26, 23.11], [-8.17, -1.5, 23.2], [-8.17, -6.59, 23.26], [-6.13, -3.26, 23.32], [-8.44, -11.38, 25.75], [-6.08, -14.63, 25.61], [-6.1, -9.16, 25.67], [-8.08, -0.84, 25.88], [-6.15, -4.28, 25.74], [-8.28, -6.14, 26.05], [-7.18, -2.61, 27.93], [-6.29, -12.54, 27.45], [-8.22, -8.62, 27.82], [-6.73, -9.66, 30.6], [-8.2, -13.11, 30.02], [-6.36, -6.3, 29.37], [-6.24, -1.15, 30.58], [-8.58, -4.56, 29.55], [-10.23, -12.87, 7.66], [-4.17, -8.92, 7.02], [-4.07, -14.05, 6.58], [-2.13, -7.32, 7.66], [-4.11, -3.59, 7.07], [-1.28, -1.04, 7.86], [-2.07, -4.58, 8.41], [-9.72, -10.39, 8.91], [-10.1, -13.92, 10.47], [-3.99, -11.83, 10.72], [-10.25, -8.31, 10.77], [-4.08, -1.47, 10.83], [-4.1, -6.63, 10.94], [-2.04, -3.28, 10.91], [-4.09, -10.98, 13.16], [-10.21, -14.31, 13.22], [-10.21, -9.22, 13.28], [-4.09, -0.54, 13.37], [-2.04, -4.19, 13.43], [-4.09, -6.58, 13.84], [-4.09, -2.89, 14.83], [-4.09, -12.55, 15.46], [-4.09, -8.86, 16.45], [-10.21, -11.25, 16.87], [-4.09, -14.91, 16.93], [-2.04, -6.22, 17.01], [-2.04, -1.13, 17.08], [-4.09, -4.47, 17.14], [-10.21, -12.19, 19.34], [-4.09, -8.86, 19.41], [-4.09, -13.95, 19.47], [-2.04, -7.19, 19.56], [-4.09, -3.53, 19.61], [-2.04, -1.14, 20.03], [-2.04, -4.83, 21.02], [-10.21, -10.61, 21.65], [-10.21, -14.3, 22.64], [-4.09, -11.92, 23.06], [-10.21, -8.26, 23.11], [-4.09, -1.5, 23.2], [-4.09, -6.59, 23.26], [-2.04, -3.26, 23.32], [-4.15, -11.32, 25.72], [-10.15, -14.5, 25.59], [-10.35, -9.28, 25.62], [-4.09, -0.84, 25.84], [-1.97, -3.99, 25.79], [-3.94, -5.84, 25.88], [-4.25, -2.74, 27.9], [-10.6, -12.88, 27.93], [-4.12, -8.25, 27.46], [-3.46, -11.11, 30.52], [-5.32, -14.26, 29.67], [-9.78, -7.9, 30.63], [-2.14, -1.33, 29.42], [-3.2, -5.27, 28.98], [-7.97, -4.58, 44.43], [-5.48, -3.72, 42.71], [-7.97, -4.58, 40.87], [-5.48, -3.72, 38.95], [-7.98, -4.58, 37.14], [-5.44, -3.77, 35.27], [-7.81, -4.49, 33.34], [-5.54, -3.98, 30.7], [-9.79, -8.01, 44.43], [-7.3, -7.15, 42.71], [-9.79, -8.01, 40.87], [-7.3, -7.15, 38.95], [-9.79, -8.01, 37.14], [-7.27, -7.02, 35.35], [-9.8, -8.03, 33.83], [-7.37, -7.19, 31.75], [-4.8, -6.3, 44.43], [-2.3, -5.44, 42.71], [-4.8, -6.29, 40.87], [-2.3, -5.44, 38.95], [-4.8, -6.29, 37.14], [-2.32, -5.36, 35.29], [-4.84, -6.35, 33.26], [-2.3, -5.49, 31.89], [-3.44, -11.45, 44.43], [-9.11, -10.59, 42.71], [-3.44, -11.44, 40.87], [-9.11, -10.58, 38.95], [-3.44, -11.44, 37.14], [-9.11, -10.64, 35.35], [-3.44, -11.35, 33.76], [-9.19, -10.46, 31.65], [-6.61, -9.73, 44.43], [-4.12, -8.87, 42.71], [-6.61, -9.72, 40.87], [-4.12, -8.87, 38.95], [-6.61, -9.73, 37.14], [-4.15, -8.75, 35.35], [-6.61, -9.66, 33.81], [-4.31, -8.35, 30.53], [-5.25, -14.88, 44.43], [-10.93, -14.02, 42.71], [-5.25, -14.87, 40.87], [-10.93, -14.02, 38.95], [-5.25, -14.88, 37.14], [-10.91, -14.04, 35.23], [-5.19, -14.87, 33.31], [-10.87, -13.87, 31.25], [-8.43, -13.16, 44.43], [-5.93, -12.3, 42.71], [-8.43, -13.16, 40.87], [-5.93, -12.3, 38.95], [-8.43, -13.16, 37.14], [-5.95, -12.37, 35.29], [-8.45, -13.2, 33.39], [-5.82, -12.01, 31.73], [-2.98, -2.87, 44.43], [-8.66, -2.01, 42.71], [-2.98, -2.86, 40.87], [-8.66, -2.0, 38.95], [-2.98, -2.86, 37.14], [-0.58, -2.08, 35.22], [-3.23, -2.92, 33.21], [-8.7, -2.06, 31.54], [-6.16, -1.15, 44.43], [-3.66, -0.29, 42.71], [-6.16, -1.14, 40.87], [-3.66, -0.29, 38.95], [-6.16, -1.15, 37.14], [-3.61, -0.3, 35.21], [-6.19, -1.18, 33.67], [-3.7, -0.38, 31.49]], "largest_force_eV_per_A": 0.056}, "notes_on_the_results": {"warnings": ["The Fermi level has reached r²SCAN's own conduction band, whose carriers hold it back, so the barriers are less sure. The edges are read just behind the relaxed atoms.", "The joined cell has rearranged, moving an atom of Se in In₄Se₃ by 2.2 Å and an atom of Tm in TmTl by 1.3 Å, and another search could end elsewhere.", "The crystals have begun to react or mix, and the values include that. These atoms have lost at least half of their shortest bonds to their own crystal, and are bonded to the other: 3 Se of In₄Se₃ (from In to Tm)."]}, "run_times": ["structure search with the learned potential PET-MAD and D3 (184 atoms): 345 s on 16 vCPUs (Intel Xeon).", "r²SCAN+rVV10 potentials and edges of a bulk crystal in our DFT code (28 atoms): 11 s on 16 vCPUs (AMD EPYC).", "HSE06 band edges of a bulk crystal in our DFT code (28 atoms): 13 s on 60 vCPUs (AMD EPYC).", "r²SCAN+rVV10 relaxation of a slab in our DFT code, 7 runs (72 to 184 atoms): 48 to 2,909 s each on 16 vCPUs (AMD EPYC, Intel Xeon).", "r²SCAN+rVV10 single point of a slab in our DFT code, 3 runs (184 atoms): 250 to 521 s each on 60 vCPUs (AMD EPYC, Intel Xeon).", "r²SCAN+rVV10 single point of a slab in our DFT code, 4 runs (72 to 112 atoms): 38 to 458 s each on 16 vCPUs (Intel Xeon)."]}